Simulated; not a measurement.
{"material": "P6₃/mmc Ta₂AlC(0001) on P4₂/mmc PtS(101)", "family": "metals on semiconductors and insulators", "design": {"substrate": "PtS", "film": "Ta2AlC", "fit": 1}, "method": "One abrupt interface between two stoichiometric slabs in vacuum, at 0 K, with the film strained to the substrate. Indices are on the axes of each space group's standard setting. Each crystal was relaxed beforehand in r²SCAN+rVV10 in VASP. The learned potential PET-MAD ranked its faces and endings, and with D3 chose the arrangement, and but for magnetic metals and some other magnets set the film's thinning and inner displacements and each slab's far face, which DFT holds as they are. r²SCAN+rVV10 in our DFT code (PAW, 480 eV, dipole correction) relaxed up to 6 Å on each side of the interface, and the same atoms of each slab alone, for up to three pairs of endings. The values are those of the pair with the highest work of separation less the cost of its two cuts, which is the potential's less what the bare slabs gain in DFT. Band edges are those of the unstrained bulk crystals in HSE06, plus any spin–orbit shift from r²SCAN in VASP, lined up by the atoms' potentials in each slab's middle, and followed to the interface along any field there.", "check_against_measurements": {"summary": "The barriers were compared with published measurements on 249 pairs, whatever face was measured and with a pair's two barriers related by its measured gap, and were 0.45 eV off for electrons and 0.53 for holes (root mean square), with the largest misses on wide gaps. Their differences between two substrates under one metal beat predicting none, though for electrons only narrowly without the gaps of over 5 eV, but those between two metals on one substrate didn't: they were 0.44 eV off against 0.38, though 70% of those measured at 0.2 eV or more had the right sign. The works were compared with those of 62 pairs, mostly from liquid drops on ceramics or glass and then raised by 28% (the median by which the solid metals' calculated surface energies exceed their liquids' measured surface tensions), and were 0.76 J/m² too high on average, most of all on nitrides, SiC and diamond, and their differences were worse than predicting none (1.04 against 0.54 J/m²). The dipole is unchecked. Where two metals' barriers were calculated to differ by 0.65 eV or more, the measured difference was typically a third of that, so a ranking of metals is the calculation's, and may not hold in real contacts. The 25 electron barriers that were calculated at 0.6 eV or less, with 1.5 eV or more for holes, were 0.5 eV too low on average. About a fifth of the library was added after this comparison: most of its magnets, ordered alloys and semimetals, every crystal of over 24 atoms, and those with Pr, Nd or a noble gas. Eleven electron barriers with those metals, seven of them Cr's, were then 0.77 eV off, or 0.43 without Cr on BN, which was 2.2 eV too low. Three more were stopped unfinished.", "properties": {"electron barrier": {"bar": "missed, with an error in a change of substrate of 0.63 eV, against a bar of 0.40 and 1.31 for predicting no change", "least_change_taken_as_resolved": "0.65 eV"}, "hole barrier": {"bar": "missed, with an error in a change of substrate of 0.80 eV, against a bar of 0.40 and 1.71 for predicting no change", "least_change_taken_as_resolved": "0.8 eV"}}, "failed": {"a barrier's change between two metals on one substrate": "an error of 0.44 eV, against a bar of 0.40 and 0.38 for predicting no change", "work of separation": "an error in a change of 1.04 J/m², against a bar of 0.45 and 0.54 for predicting no change"}}, "known_limit": "Against measurements of liquid metals on crystals with a gap, this method's works of separation did worse than predicting no change. They are those of ideal, clean faces, and can be many times the measured ones, above all on diamond, SiC and nitrides.", "warnings": ["Nothing tests how far the two crystals would react in time, or whether this interface could be grown. Other faces, endings or oxygen contents can give very different values."], "caution": "Some of these results are doubtful; see the notes after them.", "substrate": {"formula": "PtS", "space_group": "P4_2/mmc", "lattice_lengths_A": [3.476, 3.476, 6.121], "face": "(101)", "cells_in_the_ending": 1, "outer_planes_before_relaxing": "S, Pt₂ at 0.8 Å, S at 1.5 Å", "on_the_relaxed_bare_face": "each element's outermost atom lies at a depth of 0.0 Å for S and 0.8 Å for Pt", "hse06_gap_eV": 1.57, "r2scan_rvv10_gap_without_spin_orbit_coupling_eV": 0.8, "spin_orbit_coupling_included": true, "bare_ionisation_energy_eV": 6.04, "bare_electron_affinity_eV": 4.48}, "film": {"formula": "Ta2AlC", "space_group": "P6_3/mmc", "lattice_lengths_A": [3.068, 3.068, 13.912], "face": "(0001)", "cells_in_the_ending": 1, "outer_planes_before_relaxing": "Ta, C at 1.3 Å, Ta at 2.5 Å", "on_the_relaxed_bare_face": "each element's outermost atom lies at a depth of 0.0 Å for Ta, 1.2 Å for C and 4.7 Å for Al", "note": "The lattice lengths are the unstrained crystal's, and the bare levels the strained film's.", "bare_work_function_eV": 5.09}, "fit": "12 cells of Ta₂AlC(0001) on 4 of PtS(101), with [5-1-40] along [1-1-1], in 97.9 Å² and 224 atoms; the film is strained by +4.2% and −3.9% in the plane and +0.3% along its normal", "values": {"electron_barrier_eV": 0.87, "hole_barrier_eV": 0.7, "work_of_separation_J_per_m2": 3.57, "shortest_distance_across_A": 2.35, "interface_dipole_eV": -0.25}, "standard_errors": {}, "definitions": {"electron_barrier_eV": "The substrate's conduction edge less the Fermi level.", "hole_barrier_eV": "The Fermi level less the substrate's valence edge.", "work_of_separation_J_per_m2": "The energy to part the interface into two relaxed slabs, with the film still strained.", "shortest_distance_across_A": "The shortest distance between an atom of the substrate and one of the film.", "interface_dipole_eV": "How far joining raises the film's levels against the substrate's, from where a common vacuum level puts them."}, "search": ["the learned potential PET-MAD, with D3's dispersion, relaxed 32 placings of 2 pairs of endings, and has a work of separation of 4.02 J/m² for this one", "PtS ends, before relaxing and in one cell of its face, in S, Pt₂ at 0.8 Å, S at 1.5 Å", "Ta₂AlC ends, before relaxing and in one cell of its face, in Ta, C at 1.3 Å, Ta at 2.5 Å"], "other_endings": ["in the same DFT with Ta₂AlC ending in Al, Ta at 2.2 Å, which ranks 1.03 J/m² behind: electron barrier 0.75 eV, hole barrier 0.82 eV, dipole −0.79 eV and work of separation 2.64 J/m², with a bare work function of 4.44 eV for Ta₂AlC and Al–S nearest across (its joined cell's furthest atom, of Pt, moved 1.70 Å; less sure, for a rearranged joined cell and the start of a reaction or of mixing)"], "bonding": "shortest distance across 2.35 Å (Ta–S, the film's atom first); contacts within 1.17 times their covalent radii and 0.7 Å of both atoms' shortest: Ta–S 9.2 per nm² at 2.35–3.04 Å, Ta–Pt 19.4 per nm² at 2.54–3.20 Å", "structure": {"cell_A": [[3.476, 7.04, 0.0], [-10.429, 7.04, 0.0], [0.0, 0.0, 50.4]], "symbols": "S Pt Pt S S Pt Pt S S Pt Pt S S Pt Pt S S Pt Pt S S Pt Pt S S Pt Pt S S Pt Pt S S Pt Pt S S Pt Pt S S Pt Pt S S Pt Pt S S Pt Pt S S Pt Pt S S Pt Pt S S Pt Pt S S Pt Pt S S Pt Pt S S Pt Pt S S Pt Pt S S Pt Pt S S Pt Pt S S Pt Pt S S Pt Pt S S Pt Pt S S Pt Pt S S Pt Pt S S Pt Pt S S Pt Pt S S Pt Pt S S Pt Pt S S Pt Pt S Al Ta C Ta Al Ta C Ta Al Ta C Ta Al Ta C Ta Al Ta C Ta Al Ta C Ta Al Ta C Ta Al Ta C Ta Al Ta C Ta Al Ta C Ta Al Ta C Ta Al Ta C Ta Al Ta C Ta Al Ta C Ta Al Ta C Ta Al Ta C Ta Al Ta C Ta Al Ta C Ta Al Ta C Ta Al Ta C Ta Al Ta C Ta Al Ta C Ta Al Ta C Ta Al Ta C Ta", "substrate_atoms": 128, "positions_from_the_learned_potential_A": [[-6.95, 10.49, 7.14], [-5.22, 9.18, 7.93], [-6.95, 12.59, 7.95], [-6.95, 7.8, 8.6], [-6.95, 12.16, 10.15], [-5.21, 10.82, 10.87], [-6.95, 7.31, 10.87], [-6.95, 9.49, 11.63], [-6.95, 13.87, 13.13], [-5.21, 12.53, 13.89], [-6.95, 9.01, 13.89], [-6.95, 11.2, 14.64], [-6.95, 8.54, 16.16], [-5.21, 7.21, 16.91], [-6.95, 10.73, 16.91], [-6.95, 12.92, 17.67], [-6.95, 10.26, 19.18], [-5.21, 8.93, 19.93], [-6.95, 12.45, 19.93], [-6.95, 7.6, 20.69], [-6.95, 11.98, 22.2], [-5.21, 10.65, 22.96], [-6.95, 7.13, 22.96], [-6.95, 9.31, 23.71], [-6.92, 13.66, 25.22], [-5.2, 12.38, 26.1], [-6.98, 8.86, 25.98], [-6.98, 11.04, 26.81], [-7.11, 8.4, 28.23], [-5.27, 8.79, 29.56], [-7.42, 10.51, 29.21], [-7.29, 12.83, 29.54], [-3.48, 10.49, 7.14], [-1.74, 9.18, 7.93], [-6.95, 5.55, 7.95], [-3.48, 7.8, 8.6], [-6.95, 5.12, 10.15], [-5.21, 3.78, 10.87], [-3.48, 7.31, 10.87], [-3.47, 9.49, 11.63], [-6.95, 6.83, 13.13], [-5.21, 5.5, 13.89], [-3.48, 9.01, 13.89], [-3.48, 11.2, 14.64], [-3.48, 8.54, 16.16], [-1.74, 7.21, 16.91], [-3.48, 10.73, 16.91], [-6.95, 5.88, 17.67], [-3.48, 10.26, 19.18], [-1.74, 8.93, 19.93], [-6.95, 5.41, 19.93], [-3.48, 7.6, 20.69], [-6.95, 4.94, 22.2], [-5.21, 3.61, 22.96], [-3.48, 7.13, 22.96], [-3.48, 9.31, 23.71], [-6.95, 6.65, 25.25], [-5.21, 5.32, 25.99], [-3.46, 8.86, 25.98], [-3.45, 11.03, 26.81], [-3.39, 8.33, 28.2], [-1.78, 6.88, 28.92], [-3.04, 10.41, 29.19], [-6.61, 5.64, 29.57], [-0.0, 3.45, 7.14], [-8.69, 9.18, 7.93], [0.0, 5.55, 7.95], [0.0, 0.76, 8.6], [0.0, 5.12, 10.15], [1.74, 3.78, 10.87], [0.0, 0.27, 10.87], [0.0, 2.45, 11.63], [0.0, 6.83, 13.13], [1.74, 5.5, 13.89], [0.0, 1.98, 13.89], [0.0, 4.16, 14.64], [0.0, 1.5, 16.16], [-8.69, 7.21, 16.91], [0.0, 3.69, 16.91], [0.0, 5.88, 17.67], [-0.0, 3.22, 19.18], [-8.69, 8.93, 19.93], [-0.0, 5.41, 19.93], [-0.0, 0.56, 20.69], [0.0, 4.94, 22.2], [1.74, 3.61, 22.96], [0.0, 0.09, 22.96], [0.0, 2.28, 23.71], [-0.01, 6.65, 25.23], [1.74, 5.32, 25.94], [0.07, 1.8, 25.92], [0.02, 3.98, 26.72], [0.18, 1.22, 28.08], [-8.68, 6.88, 29.01], [0.22, 3.27, 29.02], [-0.18, 5.4, 29.82], [-3.48, 3.45, 7.14], [-1.74, 2.14, 7.93], [-3.47, 5.55, 7.95], [0.0, 7.8, 8.6], [-3.47, 5.12, 10.15], [-1.74, 3.78, 10.87], [0.0, 7.31, 10.87], [-3.47, 2.45, 11.63], [-3.48, 6.83, 13.13], [-1.74, 5.5, 13.89], [-0.0, 9.01, 13.89], [-3.48, 4.16, 14.64], [0.0, 8.54, 16.16], [1.74, 7.21, 16.91], [-3.48, 3.69, 16.91], [-3.48, 5.88, 17.67], [-3.48, 3.22, 19.18], [-1.74, 1.89, 19.93], [-3.48, 5.41, 19.93], [0.0, 7.6, 20.69], [-3.48, 4.94, 22.2], [-1.74, 3.61, 22.96], [0.0, 7.13, 22.96], [0.0, 9.31, 23.71], [-3.47, 6.66, 25.24], [-1.74, 5.35, 26.08], [-0.02, 8.84, 25.98], [-3.48, 3.98, 26.81], [-0.08, 8.27, 28.21], [-1.62, 1.14, 29.56], [-3.73, 3.31, 29.19], [-3.63, 5.62, 29.68], [-3.1, 4.11, 43.26], [-2.01, 5.47, 41.04], [-3.82, 5.66, 39.79], [-3.03, 4.1, 38.52], [-1.93, 5.47, 36.29], [-3.04, 4.11, 34.06], [-3.85, 5.65, 32.84], [-2.04, 5.51, 31.55], [0.09, 8.21, 43.26], [-2.3, 2.54, 41.04], [-0.64, 9.77, 39.79], [0.15, 8.21, 38.52], [-2.22, 2.53, 36.29], [0.12, 8.22, 34.06], [-0.67, 9.77, 32.79], [-2.33, 2.54, 31.59], [-0.2, 5.28, 43.26], [0.89, 6.64, 41.04], [-0.93, 6.84, 39.79], [-0.14, 5.27, 38.52], [0.97, 6.64, 36.29], [-0.16, 5.3, 34.1], [-0.93, 6.88, 32.76], [0.89, 6.66, 31.61], [-0.49, 2.35, 43.26], [0.6, 3.71, 41.04], [-1.22, 3.9, 39.79], [-0.43, 2.34, 38.52], [0.68, 3.71, 36.29], [-0.43, 2.37, 34.07], [-1.22, 3.94, 32.79], [0.61, 3.71, 31.63], [2.7, 6.45, 43.26], [0.31, 0.78, 41.04], [1.97, 8.01, 39.79], [2.76, 6.45, 38.52], [-10.04, 7.81, 36.29], [2.74, 6.47, 34.1], [1.98, 8.05, 32.85], [0.3, 0.79, 31.52], [-8.02, 10.56, 43.26], [-6.93, 11.92, 41.04], [1.68, 5.08, 39.79], [-7.96, 10.55, 38.52], [-6.86, 11.92, 36.29], [-7.97, 10.54, 34.09], [1.68, 5.09, 32.86], [-6.95, 11.9, 31.68], [-8.31, 7.63, 43.26], [-7.22, 8.99, 41.04], [-9.04, 9.18, 39.79], [-8.25, 7.62, 38.52], [-7.15, 8.99, 36.29], [-8.27, 7.64, 34.09], [-9.06, 9.18, 32.83], [-7.23, 9.0, 31.54], [-5.12, 11.73, 43.26], [-7.51, 6.06, 41.04], [-5.85, 13.29, 39.79], [-5.06, 11.73, 38.52], [-7.44, 6.05, 36.29], [-5.08, 11.71, 34.1], [-5.91, 13.31, 32.87], [-7.58, 6.06, 31.67], [-5.41, 8.8, 43.26], [-4.33, 10.16, 41.04], [-6.14, 10.36, 39.79], [-5.35, 8.79, 38.52], [-4.25, 10.16, 36.29], [-5.35, 8.76, 34.08], [-6.16, 10.31, 32.86], [-4.35, 10.14, 31.6], [-5.7, 5.87, 43.26], [-4.62, 7.23, 41.04], [-6.43, 7.42, 39.79], [-5.64, 5.86, 38.52], [-4.54, 7.23, 36.29], [-5.64, 5.84, 34.08], [-6.43, 7.41, 32.82], [-4.64, 7.15, 31.54], [-2.52, 9.97, 43.26], [-4.91, 4.3, 41.04], [-3.24, 11.53, 39.79], [-2.46, 9.97, 38.52], [-4.83, 4.29, 36.29], [-2.46, 9.95, 34.04], [-3.26, 11.53, 32.83], [-4.96, 4.28, 31.54], [-2.81, 7.04, 43.26], [-1.72, 8.4, 41.04], [-3.53, 8.6, 39.79], [-2.75, 7.03, 38.52], [-1.64, 8.4, 36.29], [-2.73, 7.05, 34.03], [-3.54, 8.57, 32.74], [-1.73, 8.49, 31.4]], "relaxed_positions_A": [[-6.95, 10.49, 7.14], [-5.22, 9.18, 7.93], [-6.95, 12.59, 7.95], [-6.95, 7.8, 8.6], [-6.95, 12.16, 10.15], [-5.21, 10.82, 10.87], [-6.95, 7.31, 10.87], [-6.95, 9.49, 11.63], [-6.95, 13.87, 13.13], [-5.21, 12.53, 13.89], [-6.95, 9.01, 13.89], [-6.95, 11.2, 14.64], [-6.95, 8.54, 16.16], [-5.21, 7.21, 16.91], [-6.95, 10.73, 16.91], [-6.95, 12.92, 17.67], [-6.95, 10.26, 19.18], [-5.21, 8.93, 19.93], [-6.95, 12.45, 19.93], [-6.95, 7.6, 20.69], [-6.95, 11.98, 22.2], [-5.21, 10.65, 22.96], [-6.95, 7.13, 22.96], [-6.95, 9.31, 23.71], [-6.93, 13.66, 25.21], [-5.22, 12.3, 25.97], [-7.05, 8.84, 26.0], [-7.0, 11.02, 26.77], [-7.12, 8.35, 28.27], [-5.22, 8.72, 29.66], [-7.37, 10.46, 29.27], [-7.33, 12.75, 29.5], [-3.48, 10.49, 7.14], [-1.74, 9.18, 7.93], [-6.95, 5.55, 7.95], [-3.48, 7.8, 8.6], [-6.95, 5.12, 10.15], [-5.21, 3.78, 10.87], [-3.48, 7.31, 10.87], [-3.47, 9.49, 11.63], [-6.95, 6.83, 13.13], [-5.21, 5.5, 13.89], [-3.48, 9.01, 13.89], [-3.48, 11.2, 14.64], [-3.48, 8.54, 16.16], [-1.74, 7.21, 16.91], [-3.48, 10.73, 16.91], [-6.95, 5.88, 17.67], [-3.48, 10.26, 19.18], [-1.74, 8.93, 19.93], [-6.95, 5.41, 19.93], [-3.48, 7.6, 20.69], [-6.95, 4.94, 22.2], [-5.21, 3.61, 22.96], [-3.48, 7.13, 22.96], [-3.48, 9.31, 23.71], [-6.98, 6.63, 25.23], [-5.23, 5.28, 25.95], [-3.44, 8.83, 25.97], [-3.46, 11.0, 26.77], [-3.41, 8.3, 28.19], [-1.81, 6.8, 28.9], [-3.03, 10.35, 29.28], [-6.78, 5.56, 29.57], [-0.0, 3.45, 7.14], [-8.69, 9.18, 7.93], [0.0, 5.55, 7.95], [0.0, 0.76, 8.6], [0.0, 5.12, 10.15], [1.74, 3.78, 10.87], [0.0, 0.27, 10.87], [0.0, 2.45, 11.63], [0.0, 6.83, 13.13], [1.74, 5.5, 13.89], [0.0, 1.98, 13.89], [0.0, 4.16, 14.64], [0.0, 1.5, 16.16], [-8.69, 7.21, 16.91], [0.0, 3.69, 16.91], [0.0, 5.88, 17.67], [0.0, 3.22, 19.18], [-8.69, 8.93, 19.93], [0.0, 5.41, 19.93], [0.0, 0.56, 20.69], [0.0, 4.94, 22.2], [1.74, 3.61, 22.96], [0.0, 0.09, 22.96], [0.0, 2.28, 23.71], [-0.03, 6.63, 25.22], [1.73, 5.3, 25.93], [0.09, 1.79, 25.95], [0.02, 3.98, 26.76], [0.11, 1.22, 28.13], [-8.75, 6.89, 29.11], [0.23, 3.25, 29.14], [-0.19, 5.41, 29.87], [-3.48, 3.45, 7.14], [-1.74, 2.14, 7.93], [-3.47, 5.55, 7.95], [0.0, 7.8, 8.6], [-3.47, 5.12, 10.15], [-1.74, 3.78, 10.87], [0.0, 7.31, 10.87], [-3.47, 2.45, 11.63], [-3.48, 6.83, 13.13], [-1.74, 5.5, 13.89], [0.0, 9.01, 13.89], [-3.48, 4.16, 14.64], [0.0, 8.54, 16.16], [1.74, 7.21, 16.91], [-3.48, 3.69, 16.91], [-3.48, 5.88, 17.67], [-3.48, 3.22, 19.18], [-1.74, 1.89, 19.93], [-3.48, 5.41, 19.93], [0.0, 7.6, 20.69], [-3.48, 4.94, 22.2], [-1.74, 3.61, 22.96], [0.0, 7.13, 22.96], [0.0, 9.31, 23.71], [-3.48, 6.62, 25.22], [-1.75, 5.29, 26.01], [-0.07, 8.82, 25.99], [-3.51, 3.96, 26.81], [-0.13, 8.23, 28.2], [-1.72, 1.18, 29.63], [-3.78, 3.28, 29.25], [-3.67, 5.58, 29.73], [-3.05, 4.16, 43.32], [-1.96, 5.52, 41.1], [-3.77, 5.72, 39.85], [-2.98, 4.15, 38.58], [-1.88, 5.52, 36.36], [-2.99, 4.16, 34.12], [-3.82, 5.7, 32.92], [-2.01, 5.57, 31.66], [0.14, 8.27, 43.32], [-2.25, 2.59, 41.1], [-0.59, 9.82, 39.85], [0.2, 8.26, 38.58], [-2.17, 2.59, 36.36], [0.18, 8.26, 34.11], [-0.63, 9.82, 32.87], [-2.31, 2.59, 31.65], [-0.15, 5.33, 43.32], [0.94, 6.7, 41.1], [-0.88, 6.89, 39.85], [-0.09, 5.33, 38.58], [1.02, 6.69, 36.36], [-0.1, 5.34, 34.13], [-0.91, 6.92, 32.83], [0.93, 6.71, 31.66], [-0.44, 2.4, 43.32], [0.65, 3.76, 41.1], [-1.17, 3.96, 39.85], [-0.38, 2.39, 38.58], [0.73, 3.76, 36.36], [-0.39, 2.41, 34.12], [-1.18, 3.98, 32.85], [0.64, 3.76, 31.69], [2.75, 6.51, 43.32], [0.36, 0.83, 41.1], [2.02, 8.06, 39.85], [2.81, 6.5, 38.58], [-9.99, 7.87, 36.36], [2.79, 6.52, 34.13], [2.01, 8.1, 32.89], [0.32, 0.85, 31.56], [-7.97, 10.61, 43.32], [-6.88, 11.98, 41.1], [1.73, 5.13, 39.85], [-7.91, 10.61, 38.58], [-6.81, 11.97, 36.36], [-7.93, 10.59, 34.13], [1.73, 5.14, 32.89], [-6.9, 11.96, 31.69], [-8.26, 7.68, 43.32], [-7.17, 9.04, 41.1], [-8.99, 9.24, 39.85], [-8.2, 7.67, 38.58], [-7.1, 9.04, 36.36], [-8.21, 7.69, 34.14], [-9.02, 9.22, 32.85], [-7.17, 9.05, 31.61], [-5.07, 11.79, 43.32], [-7.46, 6.11, 41.1], [-5.8, 13.34, 39.85], [-5.01, 11.78, 38.58], [-7.38, 6.11, 36.36], [-5.04, 11.78, 34.14], [-5.87, 13.37, 32.9], [-7.52, 6.12, 31.72], [-5.36, 8.85, 43.32], [-4.28, 10.22, 41.1], [-6.09, 10.41, 39.85], [-5.3, 8.85, 38.58], [-4.2, 10.21, 36.36], [-5.31, 8.84, 34.12], [-6.13, 10.38, 32.9], [-4.33, 10.22, 31.64], [-5.65, 5.92, 43.32], [-4.57, 7.28, 41.1], [-6.38, 7.48, 39.85], [-5.59, 5.91, 38.58], [-4.49, 7.28, 36.36], [-5.61, 5.9, 34.15], [-6.38, 7.46, 32.87], [-4.59, 7.22, 31.65], [-2.47, 10.03, 43.32], [-4.85, 4.35, 41.1], [-3.19, 11.58, 39.85], [-2.41, 10.02, 38.58], [-4.78, 4.35, 36.36], [-2.42, 10.0, 34.11], [-3.21, 11.59, 32.88], [-4.89, 4.32, 31.61], [-2.76, 7.09, 43.32], [-1.67, 8.46, 41.1], [-3.48, 8.65, 39.85], [-2.69, 7.09, 38.58], [-1.59, 8.45, 36.36], [-2.69, 7.1, 34.12], [-3.49, 8.64, 32.79], [-1.69, 8.52, 31.51]], "largest_force_eV_per_A": 0.056}, "notes_on_the_results": {"warnings": ["The joined cell has rearranged, moving an atom of Pt in PtS by 1.8 Å, and another search could end elsewhere.", "The crystals have begun to react or mix, and the values include that. These atoms have lost at least half of their shortest bonds to their own crystal, and are bonded to the other: 1 Pt of PtS (from S to Ta)."]}, "run_times": ["structure search with the learned potential PET-MAD and D3 (224 atoms): 566 s on 16 vCPUs (Intel Xeon).", "r²SCAN+rVV10 potentials and edges of a bulk crystal in our DFT code (4 atoms): 8 s on 16 vCPUs (Intel Xeon).", "HSE06 band edges of a bulk crystal in our DFT code (4 atoms): 8 s on 16 vCPUs (Intel Xeon).", "r²SCAN+rVV10 relaxation of a slab in our DFT code, 5 runs (96 to 224 atoms): 64 to 1,463 s each on 16 vCPUs (AMD EPYC).", "r²SCAN+rVV10 single point of a slab in our DFT code, 2 runs (224 atoms): 430 to 838 s each on 60 vCPUs (AMD EPYC).", "r²SCAN+rVV10 single point of a slab in our DFT code, 3 runs (96 to 128 atoms): 79 to 213 s each on 16 vCPUs (AMD EPYC)."]}